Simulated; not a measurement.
{"formula": "Sr5Ge2Te2", "space_group": "Cmce", "property": "effective masses", "method": {"name": "r²SCAN+rVV10 without spin–orbit coupling or phonons, as the bare bands' conductivity masses, averaged over each edge's carriers at 300 K", "program": "The DFT code and BoltzTraP2 26.3.1", "known_error": "In our tests against HSE06 with spin–orbit coupling, r²SCAN's mean masses were 8% off for the electrons of 12 semiconductors and 13% off for the holes of nine, which were mostly too light."}, "notes": ["A carrier's mass is the harmonic mean over directions.", "The distance to the next band is the least at one k-point, among the states within 0.1 eV of the edge.", "Spin–orbit coupling splits a degenerate valence top, and can make the holes' density-of-states mass lighter.", "Values are capped at 50 mₑ. A heavier mass is only rough, and the interpolation's noise can make it far too light.", "Coordinates of k are in the reciprocal axes of the conventional cell.", "The remaining notes are on the crystal's structure and ground state.", "Without spin–orbit coupling, a narrow gap in r²SCAN+rVV10 of a compound of Sb, Te, Hg or Tl can be too wide as well as too narrow."], "structure": {"cell": {"a": 16.608, "b": 8.407, "c": 8.417}, "sites": [["Sr", "4a", 0, 0, 0], ["Sr", "16g", 0.1302, 0.17, 0.3315], ["Ge", "8f", 0, 0.1153, 0.6149], ["Te", "8d", 0.2053, 0, 0]], "relaxed_in": "r²SCAN+rVV10", "starting_structure": "a guess, made by putting other elements into another crystal's structure, and relaxing or resizing it with learned potentials"}, "values": {"electron_mass_mₑ": 0.74, "electron_masses_by_direction_mₑ": {"along c": 0.6, "along b": 0.66, "along a": 1.2}, "electron_density_of_states_mass_mₑ": 1.8, "effective_density_of_conduction_states_at_300_K_per_cm3": 6.1e+19, "conduction_bottom_at": "near k = (0, 0.56, 0.4)", "distance_to_the_next_conduction_band_eV": 0.0, "hole_mass_mₑ": 0.86, "hole_masses_by_direction_mₑ": {"along c": 0.56, "along b": 0.59, "along a": "over 50"}, "hole_density_of_states_mass_mₑ": 3.7, "effective_density_of_valence_states_at_300_K_per_cm3": 1.8e+20, "valence_top_at": "zone-boundary point k = (0.5, 0.5, 0.5)", "distance_to_the_next_valence_band_eV": 0.0}, "ground_state": {"method": "r²SCAN+rVV10", "program": "dft", "energy_above_hull_meV_per_atom": 0, "magnetic_order": "none"}, "notes_on_the_results": {"notes": ["Holes, whose edge lies at the zone-boundary point k = (0.5, 0.5, 0.5): 0.56 mₑ along c, 0.59 along b and 71 along a, with a harmonic mean of 0.86. Their density-of-states mass, with all bands and valleys, is 3.66 mₑ. Two bands meet at the edge, to within 5 meV."]}, "run_times": {"this_property": ["r²SCAN+rVV10 single point with band energies, 6 runs (18 atoms, 3×3×3 k-mesh): from 6 s (bands at 24 k-points) to 89 s (bands at 320 k-points) on 16 vCPUs (AMD EPYC), summing to 3.5 min.", "r²SCAN+rVV10 single point with band energies (18 atoms, 3×3×3 k-mesh, bands at 2 k-points): 21 s on 4 vCPUs (Intel Xeon).", "BoltzTraP2, band interpolation and Boltzmann transport (18 atoms, 8 bands, 641 irreducible k-points): 8 s on 4 vCPUs (Intel Xeon).", "Together these used 57 vCPU-minutes."]}}